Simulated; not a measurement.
{"property": "nucleation of a metal on a surface: a small cluster, flat against heaped", "metal": "In", "atoms": 5, "substrate": "bare α-Al₂O₃(0001)", "series": ["In clusters on bare α-Al₂O₃(0001), by the number of atoms", "Clusters of 5 atoms on bare α-Al₂O₃(0001), by the metal", "Clusters of 5 In atoms, by the substrate"], "slab": "The slab was cut from the bulk crystal, with 4 Al–O₃–Al layers, of which the lowest is held. Its back is bare and relaxed. Its cell has 140 atoms.", "method": "Plane-wave PAW DFT, with a dipole correction, a 2×2 k-mesh and 0.03 eV of Gaussian smearing, from which the energies are extrapolated to none. r²SCAN+rVV10 (cutoff 570 eV) chose the structures. PBEsol (510 eV) and rev-vdW-DF2 (510 eV) relaxed those again wherever they give a value, with no wider search. All are on r²SCAN+rVV10's lattice. In the DFT code each final energy had a search for lower electronic states with collinear spins, which doesn't try every magnetic order. There is no spin–orbit, zero-point or thermal term, and no vibrations were calculated. The free atom is in each method's lowest state, which needn't be the real atom's.", "search": "The learned potentials PET-MAD-S v1.6.0 and PET-OMat-S v1.0.0 (with D3) and a third one relaxed 530 random, grown and altered starts, and any that split or came within 4.3 Å of its periodic image was dropped. r²SCAN+rVV10 at 450 eV on a 1×1 k-mesh shifted off Γ began to relax 21 of their low structures, and went on with 8, of which 3 had the full settings. A potential also chose some of the relaxations' steps, but every structure here ends on DFT's own forces (at most 0.06 eV/Å, or 0.08 in the other relaxed methods).", "definitions": "A cluster is heaped if an atom sits on top of others, or stands over 1.2 Å above one and clearly further from the slab, so an upright one counts. Any other is called flat, and can be tilted, puckered or even three-dimensional. Either may be a saddle. One under which a bond of the slab has parted counts apart, as reacted. Reactions, alloying and defects weren't searched for. But for their difference, the energies are of the lower of flat and heaped, and a positive binding is a gain.", "known_errors": "This method missed our own marks against measurements. In r²SCAN+rVV10, dimers' binding on metals had a median error of 47% (0.09 eV; always guessing the measured median gives 34%), too strong in 6 of 14, with the right sign in 10 of 11 changes over 0.1 eV. Lone atoms' binding, nearly all on metals, had a median error of 26% (0.53 eV; always guessing the measured median gives 15%), too strong in 21 of 26, with the right sign in 48 of 62 changes over 0.1 eV. Whether the flat cluster of six is the lower gave the observed wetting in 50 of 59 pairs, and wrongly said 'wets' in 9 and 'does not wet' in 0, while guessing that metals alone are wetted gets 50. No nitride, silica or passivated face was among these. A search of twice the effort from another seed, on 25 random pairs of this sort, ended over 0.1 eV lower for 8 of 129 structures and as much higher for 1 (by at most 1.2 eV, or 11% of that one's binding against free atoms). It found 6 forms that the first hadn't, and missed 3. With a denser mesh (and a metal one layer thicker) or a wider sheet, the binding per atom of 12 clusters of four against free atoms moved by at most 0.09 eV (2%). Heaped less flat moved by at most 0.11 eV (10% of its mean size), but for one case whose new search missed the lowest heap, by 2.0 eV.", "note": "Its flat form's atoms differ in height by 1.5 Å, so that form isn't a level layer.", "energies_eV": {"heaped less flat, for the whole cluster (positive if flat is lower)": {"r²SCAN+rVV10": 0.53, "PBEsol": 0.35, "rev-vdW-DF2": 0.61}, "binding per atom, against lone adatoms": {"r²SCAN+rVV10": 0.48, "PBEsol": 0.59, "rev-vdW-DF2": 0.48}, "binding of the last atom, against a lone adatom": {"r²SCAN+rVV10": 0.66, "PBEsol": 0.65, "rev-vdW-DF2": 0.64}, "binding per atom, against free atoms": {"r²SCAN+rVV10": 2.26, "PBEsol": 2.22, "rev-vdW-DF2": 2.07}, "binding against two clusters, of 3 and 2 atoms": {"r²SCAN+rVV10": 0.98, "PBEsol": 0.97, "rev-vdW-DF2": 0.93}}, "agreement_on_the_sign": {"heaped less flat, for the whole cluster (positive if flat is lower)": "all 3 methods agree", "binding per atom, against lone adatoms": "all 3 methods agree"}, "structures_in_r²SCAN+rVV10": {"surface_cell_ang": [[12.58, 0.0], [-6.29, 10.89]], "flat": {"shape": "three-dimensional", "raised_atoms": 0, "distances_between_neighbours_ang": [2.82, 2.82, 3.31, 3.33, 3.43, 3.81], "each_atom's_nearest_in_the_slab_ang": ["O 2.43, O 2.44, O 2.45", "Al 2.80", "Al 2.71, O 2.89", "O 2.39, O 2.40, O 2.59", "Al 2.75"], "heights_over_the_clean_slab's_highest_atom_but_H_ang": [1.79, 3.25, 2.7, 1.82, 2.75], "largest_move_of_a_slab_atom_but_H_ang": 0.7, "bader_charge_e": 0.57, "atoms'_Hirshfeld_moments_muB": [0.0, 0.5, 0.2, 0.0, 0.2], "moment_of_the_cell_muB": 1.0, "highest_filled_and_lowest_empty_level_on_the_mesh_from_the_vacuum_eV": [-4.49, -3.58], "binding_within_the_cluster_lifted_off_and_frozen_eV": 5.62, "binding_of_that_frozen_cluster_to_the_slab_eV": 5.7, "distance_to_its_periodic_image_ang": 4.5, "atoms_from_its_middle_ang": ["In -2.40 2.85 -0.67", "In 0.73 -0.87 0.79", "In -1.97 -0.30 0.24", "In 2.99 -3.58 -0.64", "In 0.65 1.91 0.29"], "nearest_slab_atoms_ang": ["O 1.81 -4.30 -2.59", "O 4.35 -3.89 -2.60", "O -1.01 2.37 -2.61", "O -2.70 4.33 -2.59", "O -3.57 1.89 -2.60", "O 2.66 -1.87 -2.56", "Al -3.36 0.23 -2.03", "Al 0.33 3.40 -2.00", "Al 1.11 -1.21 -1.96", "O -1.80 -0.27 -2.65", "Al -2.39 2.84 -3.81", "Al 2.91 -3.31 -3.78", "O 1.81 2.81 -2.66", "O 0.87 0.37 -2.63"]}, "heaped": {"shape": "three-dimensional", "raised_atoms": 1, "distances_between_neighbours_ang": [2.97, 2.98, 3.02, 3.04, 3.21, 3.23, 3.33, 3.76], "each_atom's_nearest_in_the_slab_ang": ["Al 2.84", "Al 3.81", "O 2.70, Al 2.75", "O 2.28, O 2.37, O 2.41", "O 2.34, O 2.39, O 2.48"], "heights_over_the_clean_slab's_highest_atom_but_H_ang": [3.29, 4.12, 2.44, 1.66, 1.75], "largest_move_of_a_slab_atom_but_H_ang": 0.62, "bader_charge_e": 1.05, "atoms'_Hirshfeld_moments_muB": [0.5, 0.0, 0.0, 0.1, 0.0], "moment_of_the_cell_muB": 1.0, "highest_filled_and_lowest_empty_level_on_the_mesh_from_the_vacuum_eV": [-4.53, -3.55], "binding_within_the_cluster_lifted_off_and_frozen_eV": 6.57, "binding_of_that_frozen_cluster_to_the_slab_eV": 4.22, "distance_to_its_periodic_image_ang": 8.2, "atoms_from_its_middle_ang": ["In 1.15 -0.96 0.64", "In -1.90 -0.27 1.46", "In -0.55 1.79 -0.21", "In -1.24 -1.82 -0.99", "In 2.54 1.26 -0.91"], "nearest_slab_atoms_ang": ["O -2.26 -2.78 -2.80", "O 3.83 0.77 -2.80", "O -1.40 -0.35 -2.85", "O 2.13 2.73 -2.75", "O 0.25 -2.33 -2.80", "O 1.30 0.27 -2.81", "O -0.60 2.27 -2.86", "Al 0.56 3.37 -2.16", "Al 1.60 -1.37 -2.13", "Al -2.92 0.29 -2.16", "Al -1.13 -1.79 -4.05", "Al 2.40 1.24 -4.02"]}}, "lone_adatom": {"binding_against_the_free_atom_eV": {"r²SCAN+rVV10": 1.79, "PBEsol": 1.63, "rev-vdW-DF2": 1.59}, "in_r²SCAN+rVV10": {"each_atom's_nearest_in_the_slab_ang": ["O 2.40, O 2.55, O 2.74"], "heights_over_the_clean_slab's_highest_atom_but_H_ang": [1.92], "largest_move_of_a_slab_atom_but_H_ang": 0.55, "bader_charge_e": 0.52, "atoms'_Hirshfeld_moments_muB": [0.3], "moment_of_the_cell_muB": 1.0, "highest_filled_and_lowest_empty_level_on_the_mesh_from_the_vacuum_eV": [-3.93, -2.19]}}, "free_atom's_unpaired_electrons": {"r²SCAN+rVV10": 1.0, "PBEsol": 1.0, "rev-vdW-DF2": 1.0, "HSE06+D3(BJ)": 1.0}, "clean_slab_in_r²SCAN+rVV10": {"band_edges_from_the_vacuum_on_a_3x3_mesh_through_Gamma_eV": [-6.64, -1.28]}, "other_runs": "Those of the lone adatom, the clean slab and the other references are in this pair's record of two atoms, and each smaller cluster's in its own.", "run_times": ["relaxations with a learned potential, and not DFT, 5 runs (145 atoms): 2 to 29 s each on one shared H100.", "search for a cluster's structures on the learned potential PET-MAD-S v1.6.0 (145 atoms): 1,015 s on 8 vCPUs (AMD EPYC).", "search for a cluster's structures on the learned potential PET-OMat-S v1.0.0 (145 atoms): 1,144 s on 8 vCPUs (AMD EPYC).", "r²SCAN+rVV10 points of a first look at a cluster, in the DFT code, 8 runs (145 atoms): 89 to 360 s each on 8 vCPUs (AMD EPYC, AMD EPYC 9755, Intel Xeon).", "r²SCAN+rVV10 points of a first look at a cluster (first steps chosen on PET-MAD-S v1.6.0, corrected to them), in the DFT code, 6 runs (145 atoms): 97 to 379 s each on 8 vCPUs (AMD EPYC, Intel Xeon).", "r²SCAN+rVV10 points of a first look at a cluster (first steps chosen on PET-OMat-S v1.0.0, corrected to them), in the DFT code, 7 runs (145 atoms): 137 to 766 s each on 8 vCPUs (AMD EPYC, AMD EPYC 9755, Intel Xeon).", "r²SCAN+rVV10 points that relax a cluster, in the DFT code, 5 runs (145 atoms): 59 to 235 s each on 8 vCPUs (AMD EPYC, AMD EPYC 9755, Intel Xeon).", "r²SCAN+rVV10 points that relax a cluster (first steps chosen on PET-OMat-S v1.0.0, corrected to them), in the DFT code, 3 runs (145 atoms): 304 to 819 s each on 8 vCPUs (AMD EPYC 9755, Intel Xeon).", "r²SCAN+rVV10 points that relax a cluster, with the search for lower states (first steps chosen on PET-OMat-S v1.0.0, corrected to them), in the DFT code, 2 runs (145 atoms): 207 to 570 s each on 16 vCPUs (AMD EPYC).", "r²SCAN+rVV10 points that relax a cluster, with the search for lower states, in the DFT code (145 atoms): 693 s on 16 vCPUs (Intel Xeon 6975P-C).", "PBEsol points that relax a cluster, with the search for lower states (first steps chosen on PET-OMat-S v1.0.0, corrected to them), in the DFT code, 2 runs (145 atoms): 180 to 531 s each on 16 vCPUs (AMD EPYC, Intel Xeon).", "rev-vdW-DF2 points that relax a cluster, with the search for lower states (first steps chosen on PET-OMat-S v1.0.0, corrected to them), in the DFT code, 2 runs (145 atoms): 228 to 628 s each on 16 vCPUs (AMD EPYC, Intel Xeon).", "r²SCAN+rVV10 single points of a cluster lifted off its slab, with the search for lower states, in the DFT code, 2 runs (5 atoms): 156 to 442 s each on 8 vCPUs (Intel Xeon)."]}